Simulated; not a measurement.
{"formula": "FrAl(SO4)2", "space_group": "P-3", "property": "Bader charges", "method": {"name": "r²SCAN, with Bader's analysis of the density", "program": "our DFT code", "known_error": "In our tests on over 100 crystals, our DFT code's and VASP's mean charges of an element differed by 0.01 e in the median, and by about 0.3 e at most, in perchlorates, where our DFT code's match a calculation with all the electrons."}, "notes": ["A Bader charge is not an oxidation state: in a salt it's usually smaller, and in an alloy it also counts how the atoms share the space.", "Our own script averages the atoms' charges, and gives any maximum of the density on a bond between two like atoms of a non-metal or metalloid to those atoms.", "The values leave out spin–orbit coupling.", "The remaining notes are on the crystal's structure and ground state.", "Nearly all the compounds of Fr from which the hull is built are copies of like elements' compounds, so a missing competing phase is likelier than usual.", "The gap in r²SCAN is typically 20 to 30% too narrow, by our tests."], "structure": {"cell": {"a": 4.796, "c": 9.085}, "sites": [["Fr", "1a", 0, 0, 0], ["Al", "1b", 0, 0, 0.5], ["S", "2d", "1/3", "2/3", 0.3241], ["O", "2d", "1/3", "2/3", 0.1642], ["O", "6g", 0.0764, 0.35, 0.3784]], "relaxed_in": "r²SCAN", "starting_structure": "a guess, made by putting other elements into another crystal's structure, with its cell estimated from like compounds, by learned potentials and a fit to DFT's volumes"}, "values": {"mean_charges_e": {"Fr": 0.95, "Al": 2.64, "S": 4.14, "O": -1.48}, "mean_basin_volumes_Å3": {"Fr": 40.8, "Al": 3.2, "S": 3.4, "O": 15.4}}, "ground_state": {"method": "r²SCAN", "program": "our DFT code", "energy_above_hull_meV_per_atom": 0, "magnetic_order": "none"}, "repeats": [{"of": "Bader's analysis", "report": ["The program critic2 divided VASP's r²SCAN density of our DFT code's structure among the atoms by Bader's method.", "Bader charges, in e, as each element's mean: Fr +0.95, Al +2.57, S +3.97 and O −1.43.", "Against calculations with all electrons, VASP's density in such compounds gives a charge that is about 0.2 e too small for S."]}], "notes_on_the_results": {"notes": ["The basins leave out 4% of the cell, where the density is under 0.001 electrons per bohr³."]}, "run_times": {"this_property": ["Our DFT code, r²SCAN single point with Bader charges (12 atoms, 243 k-points): 12 s on 4 vCPUs (AMD EPYC)."]}}